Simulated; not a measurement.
{"material": "amorphous Al₅₀Si₂₉Ta₂₁ oxide", "family": "silicate, aluminate and oxynitride glasses", "design": {"Al": 50, "Mg": 0, "Sr": 0, "La": 0, "Y": 0, "Sc": 0, "Ta": 21, "Ti": 0, "nitrogen": 0}, "nominal_atomic_percent": {"Al": 17.51, "Si": 10.16, "Ta": 7.36, "O": 64.97}, "method": "One small cell of this glass, which a learned potential quenched from the melt. r²SCAN in the DFT code relaxed the atoms without spin, in a cell whose volume the potential had set, and HSE06 was run on the result. A gap lies between a cell's highest filled and lowest empty levels at Γ, so tail and defect states count. The formation energy is from the elements' crystals and O₂ and N₂ molecules, with no correction. The quench is many orders of magnitude faster than any real melt's, and the glass has no hydrogen or pores, so a deposited film may be denser or lighter. This composition may crystallise or unmix when it is really melted.", "check_against_measurements": "None of these values has been checked against measurements.", "atoms_in_the_cell": {"Al": 14, "O": 52, "Si": 8, "Ta": 6}, "shows_crystalline_order": false, "formation_energy_ev_per_atom": -3.009, "r2scan_gap_ev": 3.917, "hse06_gap_ev": 5.115, "relaxation": {"converged": true, "steps": 17, "energy_change_ev": -0.207, "largest_force_left_ev_per_angstrom": 0.027}, "structure_from_the_learned_potential": {"cubic_cell_side_angstrom": 10.347, "positions_angstrom": {"Al": [[10.236, 2.032, 6.997], [9.723, 7.138, 7.854], [9.752, 4.096, 4.041], [3.6, 4.161, 0.011], [6.235, 0.562, 9.228], [5.002, 6.547, 7.41], [4.975, 6.088, 3.461], [7.339, 8.757, 7.143], [2.945, 0.778, 5.13], [9.227, 4.348, 9.258], [2.168, 5.562, 5.001], [2.35, 0.669, 7.807], [2.688, 6.925, 1.418], [5.566, 1.109, 6.714]], "O": [[4.499, 7.156, 8.937], [3.202, 5.216, 1.38], [7.655, 4.232, 8.543], [1.06, 2.935, 1.866], [8.732, 1.169, 6.568], [7.526, 3.693, 5.378], [2.385, 4.109, 9.12], [6.248, 10.078, 7.601], [9.095, 2.789, 2.945], [8.604, 5.504, 3.924], [2.828, 2.146, 3.994], [5.662, 4.821, 7.162], [2.901, 1.143, 9.475], [10.318, 3.641, 8.034], [6.311, 1.453, 5.209], [1.99, 4.851, 6.565], [0.977, 6.646, 1.386], [8.985, 6.095, 6.648], [8.821, 8.637, 8.123], [8.178, 0.298, 3.664], [3.499, 9.523, 4.549], [3.593, 2.796, 1.287], [3.728, 10.16, 2.097], [5.989, 2.189, 8.087], [1.674, 7.235, 4.81], [6.646, 7.128, 7.234], [4.883, 9.71, 9.835], [7.552, 8.9, 5.454], [3.776, 7.167, 6.331], [2.975, 9.242, 8.096], [7.889, 0.309, 9.642], [1.72, 2.299, 7.131], [2.888, 8.2, 0.268], [5.713, 1.505, 0.309], [9.959, 0.957, 0.863], [0.374, 0.637, 8.363], [3.85, 1.066, 6.614], [6.017, 6.228, 4.869], [5.158, 4.172, 9.656], [8.732, 6.263, 1.328], [1.702, 10.239, 6.112], [9.821, 6.108, 9.391], [3.935, 7.509, 2.785], [8.046, 7.974, 3.065], [1.107, 4.617, 3.86], [5.866, 9.286, 3.359], [3.591, 5.012, 3.96], [0.963, 7.627, 7.399], [6.353, 5.927, 2.393], [9.318, 3.471, 0.364], [9.901, 8.48, 0.204], [9.947, 2.864, 5.335]], "Si": [[4.287, 9.102, 3.199], [1.637, 3.842, 7.741], [3.805, 8.534, 9.349], [9.868, 2.482, 1.483], [7.876, 6.387, 2.704], [9.993, 6.884, 0.558], [7.418, 9.207, 3.906], [6.111, 3.812, 8.44]], "Ta": [[8.142, 1.816, 4.909], [3.997, 0.979, 0.609], [9.613, 10.145, 9.671], [7.331, 5.481, 5.973], [2.239, 8.311, 6.247], [2.54, 3.585, 2.838]]}}, "structure_relaxed_by_dft": {"cubic_cell_side_angstrom": 10.347, "positions_angstrom": {"Al": [[10.243, 2.018, 6.959], [9.679, 7.204, 7.817], [9.862, 4.101, 4.023], [3.606, 4.138, 0.055], [6.183, 0.51, 9.23], [4.868, 6.521, 7.403], [5.08, 6.074, 3.502], [7.273, 8.726, 7.177], [2.975, 0.793, 5.11], [9.201, 4.407, 9.215], [2.362, 5.636, 5.127], [2.389, 0.643, 7.768], [2.679, 6.926, 1.433], [5.619, 1.162, 6.694]], "O": [[4.312, 7.069, 8.926], [3.207, 5.206, 1.413], [7.609, 4.347, 8.417], [1.018, 3.062, 1.914], [8.731, 1.163, 6.493], [7.61, 3.757, 5.433], [2.414, 4.068, 9.147], [6.213, 10.094, 7.594], [9.089, 2.762, 2.949], [8.824, 5.463, 3.673], [2.853, 2.136, 3.959], [5.479, 4.776, 7.239], [2.873, 1.065, 9.463], [10.303, 3.622, 8.042], [6.351, 1.526, 5.187], [1.954, 4.857, 6.63], [0.967, 6.601, 1.363], [8.912, 6.153, 6.646], [8.756, 8.667, 8.17], [8.209, 0.247, 3.718], [3.514, 9.496, 4.579], [3.538, 2.742, 1.282], [3.787, 10.127, 2.126], [5.985, 2.21, 8.115], [1.649, 7.245, 4.751], [6.512, 7.129, 7.341], [4.847, 9.658, 9.826], [7.55, 8.844, 5.505], [3.616, 6.948, 6.232], [2.994, 9.197, 8.016], [7.86, 0.368, 9.638], [1.728, 2.282, 7.156], [2.84, 8.225, 0.288], [5.652, 1.466, 0.3], [9.977, 1.05, 0.819], [0.289, 0.634, 8.329], [3.892, 1.076, 6.588], [6.086, 6.149, 4.959], [5.209, 4.158, 9.783], [8.675, 6.401, 1.173], [1.691, 10.285, 6.068], [9.864, 6.142, 9.325], [3.956, 7.484, 2.811], [8.14, 7.963, 3.102], [1.248, 4.615, 3.96], [5.902, 9.198, 3.439], [3.694, 4.997, 3.994], [0.892, 7.738, 7.3], [6.425, 5.972, 2.421], [9.267, 3.556, 0.359], [10.049, 8.528, 0.128], [9.994, 2.839, 5.299]], "Si": [[4.326, 9.065, 3.229], [1.631, 3.814, 7.78], [3.744, 8.504, 9.334], [9.849, 2.558, 1.469], [7.976, 6.398, 2.651], [10.026, 6.933, 0.495], [7.469, 9.147, 3.961], [6.053, 3.817, 8.493]], "Ta": [[8.183, 1.821, 4.844], [3.955, 0.927, 0.612], [9.582, 10.187, 9.673], [7.246, 5.403, 6.21], [2.183, 8.331, 6.151], [2.561, 3.636, 2.867]]}}, "run_times": ["a learned potential's quench at 7 K/ps in LAMMPS, 4 melts to a run, 4 runs (400 to 403 atoms): 3,560 to 3,664 s each on 4 vCPUs (AMD EPYC).", "a learned potential's quench of 6 small cells in LAMMPS (80 atoms): 194 s on 4 vCPUs (AMD EPYC).", "r²SCAN relaxation, 6 runs (80 atoms): 19 to 188 s each on 16 vCPUs (AMD EPYC, Intel Xeon).", "r²SCAN single point, 6 runs (80 atoms): 8 to 23 s each on 16 vCPUs (Intel Xeon).", "HSE06 single point, 6 runs (80 atoms): 17 to 35 s each on 16 vCPUs (AMD EPYC, Intel Xeon)."]}